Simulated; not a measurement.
{"formula": "Ba3Au5", "space_group": "Cmcm", "property": "Bader charges", "method": {"name": "r²SCAN, with Bader's analysis of the density", "program": "our DFT code", "known_error": "In our tests on over 100 crystals, our DFT code's and VASP's mean charges of an element differed by 0.01 e in the median, and by about 0.3 e at most, in perchlorates, where our DFT code's match a calculation with all the electrons."}, "notes": ["Sites are numbered by element in the order of the structure's list, and are given only where an element's atoms differ by 0.05 e or more.", "A Bader charge is not an oxidation state: in a salt it's usually smaller, and in an alloy it also counts how the atoms share the space.", "Our own script averages the atoms' charges, and gives any maximum of the density on a bond between two like atoms of a non-metal or metalloid to those atoms.", "Electrons between the atoms, as in an electride, count as an atom's unless the density has a maximum there.", "The values leave out spin–orbit coupling."], "structure": {"cell": {"a": 4.75, "b": 11.856, "c": 17.056}, "sites": [["Ba", "4c", 0, 0.1099, 0.25], ["Ba", "8f", 0, 0.3803, 0.0906], ["Au", "4c", 0, 0.8254, 0.25], ["Au", "8f", 0, 0.0924, 0.0507], ["Au", "8f", 0, 0.3227, 0.6173]], "relaxed_in": "r²SCAN", "starting_structure": "a guess, made by putting other elements into another crystal's structure, and relaxing or resizing it with learned potentials"}, "values": {"mean_charges_e": {"Ba": 1.34, "Au": -0.8}, "charges_of_unlike_sites_e": {"Au1": -1.03, "Au2": -0.73, "Au3": -0.76}, "mean_basin_volumes_Å3": {"Ba": 27.8, "Au": 31.3}}, "ground_state": {"method": "r²SCAN", "program": "our DFT code", "energy_above_hull_meV_per_atom": 0, "magnetic_order": "none"}, "run_times": {"this_property": ["Our DFT code, r²SCAN single point with Bader charges (16 atoms, 216 k-points): 18 s on 16 vCPUs (AMD EPYC)."]}}